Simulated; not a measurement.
{"material": "Cm AlGa₃N₄(010) [wurtzite (11-20)] on 4H SiC(11-20)", "family": "junctions of semiconductors and insulators", "design": {"substrate": "SiC 4H", "film": "AlGa3N4", "fit": 1}, "method": "One abrupt interface between two stoichiometric slabs in vacuum, at 0 K, with the film strained to the substrate. Indices are on the axes of each space group's standard setting. Each crystal was relaxed beforehand in r²SCAN+rVV10 in VASP. The learned potential PET-MAD ranked its faces and endings, and with D3 chose the arrangement, and but for magnetic metals and some other magnets set the film's thinning and inner displacements and each slab's far face, which DFT holds as they are. r²SCAN+rVV10 in our DFT code (PAW, 480 eV, dipole correction) relaxed up to 6 Å on each side of the interface, and the same atoms of each slab alone, for up to three pairs of endings. The values are those of the pair with the highest work of separation less the cost of its two cuts, which is the potential's less what the bare slabs gain in DFT. Band edges are those of the unstrained bulk crystals in HSE06, plus any spin–orbit shift from r²SCAN in VASP, lined up by the atoms' potentials in each slab's middle, and followed to the interface along any field there.", "check_against_measurements": {"summary": "The valence offsets were compared with published measurements on 103 pairs, whatever face was measured, and the conduction offsets on 40, many of them derived from measured gaps. They were 0.91 and 0.93 eV off (root mean square). Half of the valence offsets were within 0.38 eV, but 19 missed by over 1 eV, and the worst by 3.9 eV. Sorted afterwards, those with a face that is said to be made neutral by a partly filled plane, or with a warning of a field, did no better than predicting no change, and those with a gap of over 6 eV were about 1.2 eV off. The work and the dipole are unchecked. About a fifth of the library was added after this comparison: most of its magnets, ordered alloys and semimetals, every crystal of over 24 atoms, and those with Pr, Nd or a noble gas.", "properties": {"valence offset": {"bar": "missed, with a mean error in a change of 0.92 eV, against a bar of 0.35 and 1.76 for predicting no change", "least_change_taken_as_resolved": "0.95 eV"}, "conduction offset": {"bar": "missed, with a mean error in a change of 0.70 eV, against a bar of 0.35 and 1.42 for predicting no change", "least_change_taken_as_resolved": "0.95 eV"}}}, "known_limit": "Our DFT code often warns that a k-mesh, which is shifted off Γ, lacks the crystal's symmetry. For 107 bulk crystals with that warning, the HSE06 gaps were within 0.1 eV of VASP's. Its effect on the slabs is untested.", "warnings": ["AlGa₃N₄ is a small ordered cell, which stands for a crystal whose mixed atoms are usually disordered. Its gap and band edges may differ from a random one's by a few tenths of an eV.", "Nothing tests how far the two crystals would react in time, or whether this interface could be grown. Other faces, endings or oxygen contents can give very different values."], "substrate": {"formula": "SiC", "space_group": "P6_3mc (4H)", "lattice_lengths_A": [3.074, 3.074, 10.063], "face": "(11-20)", "cells_in_the_ending": 1, "outer_planes_before_relaxing": "Si₄C₄, Si₄C₄ at 1.5 Å", "on_the_relaxed_bare_face": "each element's outermost atom lies at a depth of 0.0 Å for C and 0.2 Å for Si", "hse06_gap_eV": 3.14, "r2scan_rvv10_gap_without_spin_orbit_coupling_eV": 2.57, "spin_orbit_coupling_included": false, "bare_ionisation_energy_eV": 6.57, "bare_electron_affinity_eV": 3.43}, "film": {"formula": "AlGa3N4", "space_group": "Cm", "lattice_lengths_A": [11.642, 3.161, 5.475], "face": "(010)", "cells_in_the_ending": 1, "outer_planes_before_relaxing": "AlGa₃N₄, AlGa₃N₄ at 1.6 Å", "on_the_relaxed_bare_face": "each element's outermost atom lies at a depth of 0.0 Å for N, 0.2 Å for Ga and 0.3 Å for Al", "note": "The lattice lengths are the unstrained crystal's, and the bare levels the strained film's.", "hse06_gap_eV": 3.73, "r2scan_rvv10_gap_without_spin_orbit_coupling_eV": 2.87, "spin_orbit_coupling_included": true, "bare_ionisation_energy_eV": 6.6, "bare_electron_affinity_eV": 2.87}, "fit": "1 cell of AlGa₃N₄(010) on 1 of SiC(11-20), with [001] along [1-100], in 53.6 Å² and 192 atoms; the film is strained by −2.1% and −2.8% in the plane and +1.8% along its normal", "values": {"valence_offset_eV": -1.32, "conduction_offset_eV": -0.73, "work_of_separation_J_per_m2": 4.74, "shortest_distance_across_A": 1.79, "interface_dipole_eV": -1.29, "alignment": "staggered (type II), with the lower conduction edge in AlGa₃N₄ and the higher valence edge in SiC"}, "standard_errors": {}, "definitions": {"valence_offset_eV": "The film's valence edge less the substrate's.", "conduction_offset_eV": "The film's conduction edge less the substrate's.", "work_of_separation_J_per_m2": "The energy to part the interface into two relaxed slabs, with the film still strained.", "shortest_distance_across_A": "The shortest distance between an atom of the substrate and one of the film.", "interface_dipole_eV": "How far joining raises the film's levels against the substrate's, from where a common vacuum level puts them."}, "search": ["the learned potential PET-MAD, with D3's dispersion, relaxed 32 placings, and has a work of separation of 4.77 J/m² for this one", "SiC ends, before relaxing and in one cell of its face, in Si₄C₄, Si₄C₄ at 1.5 Å", "AlGa₃N₄ ends, before relaxing and in one cell of its face, in AlGa₃N₄, AlGa₃N₄ at 1.6 Å", "AlGa₃N₄'s indices are on its ordered cell's axes, and its (010) is the (11-20) face of its parent wurtzite"], "other_endings": [], "bonding": "shortest distance across 1.79 Å (N–Si, the film's atom first); contacts within 1.17 times their covalent radii and 0.7 Å of both atoms' shortest: N–Si 7.5 per nm² at 1.79–1.83 Å, Ga–C 5.6 per nm² at 1.95 Å, Al–C 1.9 per nm² at 2.01 Å, Ga–Si 1.9 per nm² at 2.46 Å", "structure": {"cell_A": [[5.324, 0.0, 0.0], [0.0, 10.063, 0.0], [0.0, 0.0, 50.4]], "symbols": "Si Si Si Si C C C C Si Si Si Si C C C C Si Si Si Si C C C C Si Si Si Si C C C C Si Si Si Si C C C C Si Si Si Si C C C C Si Si Si Si C C C C Si Si Si Si C C C C Si Si Si Si C C C C Si Si Si Si C C C C Si Si Si Si C C C C Si Si Si Si C C C C Ga Ga Ga Al N N N N Ga Ga Ga Al N N N N Ga Ga Ga Al N N N N Ga Ga Ga Al N N N N Ga Ga Ga Al N N N N Ga Ga Ga Al N N N N Ga Ga Ga Al N N N N Ga Ga Ga Al N N N N Ga Ga Ga Al N N N N Ga Ga Ga Al N N N N Ga Ga Ga Al N N N N Ga Ga Ga Al N N N N", "substrate_atoms": 96, "positions_from_the_learned_potential_A": [[2.85, 0.12, 7.3], [2.47, 5.15, 7.3], [1.08, 2.62, 7.32], [4.24, 7.65, 7.32], [2.64, 1.85, 7.05], [2.68, 6.88, 7.06], [0.9, 4.35, 7.13], [4.42, 9.38, 7.14], [0.02, 10.05, 8.57], [5.3, 5.02, 8.57], [3.54, 2.51, 8.54], [1.78, 7.54, 8.54], [5.3, 1.87, 8.59], [0.02, 6.9, 8.59], [3.55, 4.39, 8.59], [1.77, 9.42, 8.59], [2.67, 10.06, 10.16], [2.65, 5.03, 10.16], [0.88, 2.52, 10.16], [4.44, 7.55, 10.16], [2.66, 1.89, 10.13], [2.66, 6.92, 10.13], [0.87, 4.41, 10.14], [4.45, 9.44, 10.14], [0.0, 10.06, 11.68], [5.32, 5.03, 11.68], [3.55, 2.51, 11.67], [1.78, 7.54, 11.67], [5.32, 1.88, 11.68], [0.0, 6.91, 11.68], [3.55, 4.41, 11.68], [1.78, 9.44, 11.68], [2.66, 10.06, 13.21], [2.66, 5.03, 13.21], [0.89, 2.52, 13.21], [4.44, 7.55, 13.21], [2.66, 1.88, 13.21], [2.66, 6.92, 13.21], [0.89, 4.41, 13.21], [4.44, 9.44, 13.21], [0.0, 10.06, 14.75], [0.0, 5.03, 14.75], [3.55, 2.52, 14.75], [1.77, 7.55, 14.75], [0.0, 1.88, 14.75], [0.0, 6.92, 14.75], [3.55, 4.41, 14.75], [1.77, 9.44, 14.75], [2.66, 10.06, 16.29], [2.66, 5.03, 16.29], [0.89, 2.52, 16.29], [4.44, 7.55, 16.29], [2.66, 1.88, 16.29], [2.66, 6.92, 16.29], [0.89, 4.41, 16.29], [4.44, 9.44, 16.29], [0.0, 10.06, 17.83], [0.0, 5.03, 17.83], [3.55, 2.52, 17.83], [1.77, 7.55, 17.83], [0.0, 1.88, 17.83], [0.0, 6.92, 17.83], [3.55, 4.41, 17.83], [1.77, 9.44, 17.83], [2.67, 10.06, 19.37], [2.65, 5.03, 19.35], [0.88, 2.51, 19.36], [4.45, 7.55, 19.37], [2.65, 1.88, 19.35], [2.67, 6.92, 19.36], [0.88, 4.41, 19.36], [4.45, 9.44, 19.37], [0.02, 0.0, 20.92], [5.3, 5.03, 20.9], [3.53, 2.52, 20.89], [1.81, 7.56, 20.91], [5.31, 1.89, 20.88], [0.03, 6.92, 20.89], [3.52, 4.41, 20.87], [1.8, 9.44, 20.91], [2.7, 10.04, 22.46], [2.6, 5.05, 22.38], [0.85, 2.52, 22.43], [4.53, 7.55, 22.45], [2.61, 1.86, 22.4], [2.73, 6.94, 22.44], [0.84, 4.41, 22.45], [4.5, 9.44, 22.48], [0.12, 0.04, 24.0], [5.2, 5.06, 23.96], [3.47, 2.53, 23.88], [1.91, 7.57, 24.01], [5.26, 1.88, 23.89], [0.16, 6.9, 23.94], [3.46, 4.39, 23.81], [1.87, 9.46, 24.02], [2.03, 7.79, 43.09], [0.58, 0.26, 43.08], [2.05, 2.75, 43.09], [0.59, 5.26, 43.06], [2.27, 9.59, 43.24], [0.35, 2.05, 43.35], [2.23, 4.55, 43.29], [0.38, 7.01, 43.31], [4.86, 2.65, 41.71], [3.1, 5.15, 41.7], [4.87, 7.66, 41.71], [3.1, 0.11, 41.68], [4.93, 4.58, 41.65], [3.07, 7.07, 41.67], [4.86, 9.59, 41.66], [3.07, 1.99, 41.67], [2.21, 7.69, 40.04], [0.43, 0.12, 40.04], [2.22, 2.64, 40.04], [0.43, 5.16, 40.04], [2.27, 9.62, 40.06], [0.4, 2.05, 40.07], [2.2, 4.56, 40.06], [0.4, 7.03, 40.07], [4.88, 2.65, 38.45], [3.09, 5.15, 38.45], [4.89, 7.66, 38.45], [3.09, 0.12, 38.45], [4.93, 4.59, 38.45], [3.07, 7.07, 38.45], [4.86, 9.59, 38.45], [3.08, 2.0, 38.45], [2.22, 7.68, 36.84], [0.42, 0.11, 36.84], [2.22, 2.63, 36.84], [0.43, 5.15, 36.84], [2.27, 9.62, 36.84], [0.41, 2.04, 36.84], [2.19, 4.56, 36.84], [0.42, 7.03, 36.84], [4.88, 2.65, 35.23], [3.09, 5.15, 35.23], [4.89, 7.66, 35.24], [3.09, 0.12, 35.23], [4.93, 4.59, 35.23], [3.07, 7.07, 35.23], [4.86, 9.59, 35.24], [3.08, 2.0, 35.24], [2.22, 7.68, 33.63], [0.42, 0.11, 33.63], [2.22, 2.63, 33.63], [0.43, 5.15, 33.63], [2.27, 9.62, 33.63], [0.41, 2.04, 33.63], [2.19, 4.56, 33.63], [0.42, 7.03, 33.63], [4.88, 2.65, 32.02], [3.09, 5.15, 32.02], [4.89, 7.66, 32.02], [3.09, 0.12, 32.02], [4.93, 4.59, 32.02], [3.07, 7.07, 32.02], [4.86, 9.59, 32.02], [3.08, 2.0, 32.02], [2.2, 7.69, 30.42], [0.41, 0.12, 30.42], [2.24, 2.63, 30.41], [0.45, 5.15, 30.43], [2.25, 9.62, 30.41], [0.43, 2.04, 30.42], [2.22, 4.56, 30.4], [0.4, 7.02, 30.41], [4.91, 2.66, 28.84], [3.15, 5.16, 28.84], [4.83, 7.67, 28.83], [3.06, 0.12, 28.81], [4.99, 4.59, 28.82], [3.01, 7.08, 28.78], [4.82, 9.59, 28.81], [3.11, 1.99, 28.8], [2.11, 7.69, 27.19], [0.36, 0.09, 27.2], [2.3, 2.63, 27.19], [0.53, 5.19, 27.26], [2.21, 9.62, 27.21], [0.49, 2.0, 27.28], [2.29, 4.56, 27.22], [0.3, 7.05, 27.2], [5.15, 2.64, 25.69], [3.11, 5.09, 25.6], [4.71, 7.63, 25.58], [2.92, 0.12, 25.58], [5.21, 4.57, 25.67], [2.82, 7.04, 25.49], [4.72, 9.58, 25.55], [3.1, 2.01, 25.54]], "relaxed_positions_A": [[2.85, 0.12, 7.3], [2.47, 5.15, 7.3], [1.08, 2.62, 7.32], [4.24, 7.65, 7.32], [2.64, 1.85, 7.05], [2.68, 6.88, 7.06], [0.9, 4.35, 7.13], [4.42, 9.38, 7.14], [0.02, 10.05, 8.57], [5.3, 5.02, 8.57], [3.54, 2.51, 8.54], [1.78, 7.54, 8.54], [5.3, 1.87, 8.59], [0.02, 6.9, 8.59], [3.55, 4.39, 8.59], [1.77, 9.42, 8.59], [2.67, 10.06, 10.16], [2.65, 5.03, 10.16], [0.88, 2.52, 10.16], [4.44, 7.55, 10.16], [2.66, 1.89, 10.13], [2.66, 6.92, 10.13], [0.87, 4.41, 10.14], [4.45, 9.44, 10.14], [0.0, 10.06, 11.68], [5.32, 5.03, 11.68], [3.55, 2.51, 11.67], [1.78, 7.54, 11.67], [5.32, 1.88, 11.68], [0.0, 6.91, 11.68], [3.55, 4.41, 11.68], [1.78, 9.44, 11.68], [2.66, 10.06, 13.21], [2.66, 5.03, 13.21], [0.89, 2.52, 13.21], [4.44, 7.55, 13.21], [2.66, 1.88, 13.21], [2.66, 6.92, 13.21], [0.89, 4.41, 13.21], [4.44, 9.44, 13.21], [0.0, 10.06, 14.75], [0.0, 5.03, 14.75], [3.55, 2.52, 14.75], [1.77, 7.55, 14.75], [0.0, 1.88, 14.75], [0.0, 6.92, 14.75], [3.55, 4.41, 14.75], [1.77, 9.44, 14.75], [2.66, 10.06, 16.29], [2.66, 5.03, 16.29], [0.89, 2.52, 16.29], [4.44, 7.55, 16.29], [2.66, 1.88, 16.29], [2.66, 6.92, 16.29], [0.89, 4.41, 16.29], [4.44, 9.44, 16.29], [0.0, 10.06, 17.83], [0.0, 5.03, 17.83], [3.55, 2.52, 17.83], [1.77, 7.55, 17.83], [0.0, 1.88, 17.83], [0.0, 6.92, 17.83], [3.55, 4.41, 17.83], [1.77, 9.44, 17.83], [2.67, 10.06, 19.37], [2.65, 5.03, 19.35], [0.88, 2.51, 19.36], [4.45, 7.55, 19.37], [2.65, 1.88, 19.36], [2.67, 6.92, 19.36], [0.88, 4.41, 19.37], [4.45, 9.44, 19.38], [0.02, 0.0, 20.92], [5.29, 5.03, 20.9], [3.53, 2.52, 20.89], [1.81, 7.55, 20.91], [5.31, 1.89, 20.89], [0.03, 6.92, 20.9], [3.52, 4.41, 20.87], [1.8, 9.44, 20.91], [2.7, 10.04, 22.46], [2.6, 5.05, 22.38], [0.85, 2.52, 22.43], [4.52, 7.55, 22.45], [2.61, 1.86, 22.41], [2.73, 6.93, 22.45], [0.84, 4.41, 22.46], [4.49, 9.44, 22.49], [0.11, 0.04, 24.01], [5.21, 5.06, 23.96], [3.48, 2.53, 23.88], [1.9, 7.57, 24.01], [5.26, 1.88, 23.9], [0.15, 6.9, 23.95], [3.46, 4.39, 23.82], [1.86, 9.46, 24.03], [2.03, 7.8, 43.11], [0.58, 0.27, 43.1], [2.05, 2.76, 43.11], [0.58, 5.27, 43.08], [2.27, 9.6, 43.26], [0.35, 2.07, 43.37], [2.22, 4.56, 43.31], [0.37, 7.02, 43.33], [4.86, 2.66, 41.73], [3.1, 5.16, 41.72], [4.87, 7.67, 41.73], [3.1, 0.12, 41.7], [4.93, 4.59, 41.67], [3.07, 7.08, 41.69], [4.86, 9.6, 41.68], [3.06, 2.0, 41.69], [2.21, 7.7, 40.06], [0.43, 0.14, 40.06], [2.21, 2.65, 40.06], [0.43, 5.17, 40.06], [2.27, 9.64, 40.08], [0.39, 2.06, 40.09], [2.2, 4.58, 40.08], [0.4, 7.05, 40.09], [4.88, 2.67, 38.47], [3.08, 5.16, 38.47], [4.88, 7.67, 38.47], [3.09, 0.13, 38.47], [4.93, 4.6, 38.47], [3.07, 7.08, 38.47], [4.86, 9.6, 38.47], [3.08, 2.01, 38.47], [2.22, 7.7, 36.86], [0.42, 0.13, 36.86], [2.22, 2.64, 36.86], [0.42, 5.17, 36.86], [2.27, 9.63, 36.86], [0.41, 2.05, 36.86], [2.19, 4.57, 36.86], [0.41, 7.04, 36.86], [4.88, 2.67, 35.26], [3.08, 5.16, 35.26], [4.88, 7.67, 35.26], [3.09, 0.13, 35.26], [4.93, 4.6, 35.26], [3.07, 7.08, 35.26], [4.86, 9.6, 35.26], [3.08, 2.01, 35.26], [2.22, 7.7, 33.65], [0.42, 0.13, 33.65], [2.22, 2.64, 33.65], [0.42, 5.17, 33.65], [2.27, 9.63, 33.65], [0.41, 2.05, 33.65], [2.19, 4.57, 33.65], [0.41, 7.04, 33.65], [4.88, 2.67, 32.04], [3.08, 5.16, 32.04], [4.88, 7.67, 32.04], [3.09, 0.13, 32.04], [4.93, 4.6, 32.04], [3.07, 7.08, 32.04], [4.86, 9.6, 32.04], [3.08, 2.01, 32.04], [2.2, 7.7, 30.43], [0.41, 0.13, 30.43], [2.24, 2.64, 30.42], [0.45, 5.16, 30.45], [2.25, 9.63, 30.44], [0.42, 2.05, 30.45], [2.22, 4.57, 30.43], [0.39, 7.04, 30.43], [4.91, 2.67, 28.85], [3.15, 5.17, 28.84], [4.83, 7.68, 28.84], [3.06, 0.13, 28.82], [4.99, 4.6, 28.84], [3.01, 7.09, 28.8], [4.82, 9.59, 28.83], [3.11, 2.0, 28.82], [2.11, 7.7, 27.19], [0.35, 0.09, 27.2], [2.3, 2.64, 27.19], [0.53, 5.2, 27.27], [2.2, 9.62, 27.23], [0.49, 2.0, 27.3], [2.3, 4.57, 27.24], [0.3, 7.06, 27.21], [5.14, 2.64, 25.69], [3.11, 5.1, 25.6], [4.7, 7.63, 25.58], [2.92, 0.12, 25.58], [5.2, 4.57, 25.69], [2.81, 7.04, 25.5], [4.71, 9.58, 25.57], [3.11, 2.01, 25.56]], "largest_force_eV_per_A": 0.069}, "run_times": ["structure search with the learned potential PET-MAD and D3 (192 atoms): 582 s on 16 vCPUs (AMD EPYC).", "r²SCAN+rVV10 potentials and edges of a bulk crystal in our DFT code, 2 runs (8 atoms): 8 to 9 s each on 16 vCPUs (AMD EPYC, Intel Xeon).", "HSE06 band edges of a bulk crystal in our DFT code, 2 runs (8 atoms): 6 to 14 s each on 16 vCPUs (AMD EPYC, Intel Xeon).", "r²SCAN+rVV10 relaxation of a slab in our DFT code, 3 runs (96 to 192 atoms): 60 to 681 s each on 16 vCPUs (AMD EPYC).", "r²SCAN+rVV10 single point of a slab in our DFT code, 3 runs (96 to 192 atoms): 18 to 94 s each on 16 vCPUs (AMD EPYC)."]}